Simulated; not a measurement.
{"series": "Thermal ALD from MoO2Cl2 and SiH3CH3", "what_changes": "the film or its face", "about": "These values are gathered from the members' own records, and the series may have further members that aren't given here. A pair of members is compared in the methods that have both. The methods disagree on it if two put it in opposite orders, each by more than any stated margin, and it's otherwise too close to tell if one is within that margin. Signs are counted likewise. A percentage is null where the mean size is within the margin. Agreement between methods doesn't show that they're right.", "quantities": [{"quantity": "the lowest temperature at which the film grows, limited or not, in K", "methods_and_checks": ["Our own mean-field simulations of thermal ALD on one face of the film, every 25 °C from 50 to 650 °C, with rate constants from plane-wave DFT: rev-vdW-DF2's structures and vibrations, and each functional's single points. Doses are 10 Pa of the precursor for 2 s and 100 Pa of each co-reactant for 10 s. optB88-vdW is close kin to rev-vdW-DF2, and RPBE has no dispersion, which can give a molecule a false barrier to landing. The model has only the film's own surface and buries free carbon only where a quantity says so, so it can miss the decomposition that ends a real window. It assumes that by-products never return, so that an uphill cycle can run, that a dose of Si or B limits itself, and that just one layer of a compound film can react in a cycle, and mixes freely. It also assumes that H and a co-reactant's own species don't crowd the precursor's, though in DFT's layers they do. Many windows rest on that, so a note gives rev-vdW-DF2's value with shared crowding where it differs. Each cycle has its own list of steps, whose choice can change a carbon-bearing precursor's growth hundreds of times, and decide whether there is any. A full layer can jam, since a step's products need their whole size in it, which can give a false lack of growth. Growth can be very sensitive to those sizes: making one residue 7% smaller cut one cycle's a hundredfold, and giving fragments that differ only in H their own sizes, in place of one, moved some onsets by over 200 K, in several functionals alike. Growth counts as the film's where it's near its composition, the precursor doesn't go on depositing with its residues, and no one foreign solid stays favoured, with over one atom a nm² of its foreign elements on the face, through all the doses (in unlimited growth, the precursor's) of the last cycle, or of most of the last ones where they swing. One usually is after some dose, so a real film may be impure. Growth doesn't count as self-limited where a longer dose of the precursor, or of a co-reactant with Al or Zn, was found to raise the deposit steeply, to several layers. All four functionals put every checked deposition from a halide, a carbonyl or RuO4 too far uphill, by about half of its enthalpy's mean size, so a lack of growth, or etching, may be false even where they agree. This model missed our pass mark against published processes (70% of each outcome right, and temperatures within 50 K, better than guessing their median and 75% in order). So did an earlier version, whose cases guided its changes. It ran at its own doses, on flat faces, and is fitted to no case, but wasn't built blind to any. Growth counted, self-limited or not, at any temperature that the paper tried, unless one foreign solid stayed favoured. The figures are rev-vdW-DF2's. Its new cases are too few for a pass. Of 6 processes that grew the metal, it grew it in 3, but all of those are just old cases with one more dose. In 6 that grew an oxide or a nitride, it grew no metal, but nothing else either. For 7 precursors, its temperatures of decomposition were a mean 219 K from the published ones (42% of the absolute temperature; +162 K with its sign), or 120 K (23%; +40 K) if their carbon can become graphite, against 85 K for guessing their median. Many of the published ones are only upper bounds, and one is disputed. On the old cases, which are no test of the changes, it grew the metal in 19 of the 24 that did (RPBE in 4, and rev-vdW-DF2 in 2 if every adsorbate crowds every other), and wrongly in 3 of the 11 that didn't. It was off by 78 K (16%; +58 K) in 18 lowest reported temperatures of growth, against 47 K for guessing, and by 267 K (50%; +255 K) in 8 of decomposition, or 126 K (24%; +37 K) with graphite, against 86 K. Temperatures outside 50 to 650 °C count as those ends, and without graphite 9 of the 15 precursors didn't decompose below 650 °C. Most of the processes that grew the metal burn the ligands of Ru, Rh or Ir, and none confirms the model's growth from a chloride, or of a silicide or an aluminide. The model also missed our pass mark on published processes for Co, Cu, Ni, Pt, W and four nitrides, with no silicide or aluminide among them. They were listed beforehand, but the model was then changed after runs on closely related cycles, and a few weren't calculated. In rev-vdW-DF2 it grew the metal in 13 of 15 that did (7 if every adsorbate crowds every other, and 4 in RPBE), though two of those were only a Cu precursor's own decomposition. The count stayed at 13 until more of nitrogen's steps were added, which made it 14, but that came after these results had been seen, so the gain is no test. It grew the metal in just 2 of 12 more that had been set aside as poorer tests. It grew a conducting nitride in 2 of 10 that did, and only from 450 °C. Of 28 that gave an oxide, another nitride or nothing, it wrongly grew the conductor in 11 (4 with that crowding), and nothing in 14. With O₂ or O₃ as the only co-reactant, all 12 processes of Co, Cu, Ni and W really gave oxides, but it gave the metal in 7. It was off by a mean 122 K (23% of the absolute temperature; +89 K with its sign) in 11 lowest reported temperatures of growth, most of all on the nitrides, against 79 K for guessing their median. In 11 temperatures of decomposition, many only bounds and none on Cu or Ni, it was off by 264 K (51%; +264 K), or 135 K (26%; +84 K) with graphite, against 66 K. Those figures count as 650 °C the 2 that didn't grow below that, and the 7 that didn't decompose (1 with graphite)."], "members": [{"member": "Mo₃Si(110)", "note": "None up to 923 K in rev-vdW-DF2, r²SCAN+rVV10, optB88-vdW and RPBE. SiO leaves as fast as its vapour pressure in the model allows at 550 to 650 °C in rev-vdW-DF2; 550 to 650 °C in optB88-vdW; 425 to 550 °C in RPBE. That rate is an upper bound, and the pressure can be several powers of ten off, so any etching, onset or end of growth there is unsure. Near or below the simulated amounts of O*, DFT's layers rebuild the face or react, so their saturation is unsure, and a real face may go on reacting."}, {"member": "Mo₅Si₃(110)", "note": "None up to 923 K in rev-vdW-DF2, r²SCAN+rVV10, optB88-vdW and RPBE. MoOCl2 or SiO leaves as fast as its vapour pressure in the model allows at 550 to 650 °C in rev-vdW-DF2; 350 °C in r²SCAN+rVV10; 550 to 650 °C in optB88-vdW; 425 to 550 °C in RPBE. That rate is an upper bound, and the pressure can be several powers of ten off, so any etching, onset or end of growth there is unsure. Near or below the simulated amounts of O*, DFT's layers rebuild the face or react, so their saturation is unsure, and a real face may go on reacting."}, {"member": "hexagonal MoSi₂(10-11)", "note": "None up to 923 K in r²SCAN+rVV10, optB88-vdW and RPBE. With shared crowding, none. The cycles already deposit from 848 K in rev-vdW-DF2 (solid SiO2) and 848 K in optB88-vdW (solid SiO2), and only the favouring of that solid keeps this from counting. How much of it would form wasn't calculated. SiO leaves as fast as its vapour pressure in the model allows at 550 to 650 °C in rev-vdW-DF2; 550 to 650 °C in optB88-vdW. That rate is an upper bound, and the pressure can be several powers of ten off, so any etching, onset or end of growth there is unsure. Near or below the simulated amounts of O*, DFT's layers rebuild the face or react, so their saturation is unsure, and a real face may go on reacting.", "rev-vdW-DF2": 923.0}, {"member": "tetragonal MoSi₂(110)", "note": "None up to 923 K in rev-vdW-DF2, r²SCAN+rVV10 and RPBE. With shared crowding, 573 K. The cycles already deposit from 498 K in rev-vdW-DF2 (solid C), 898 K in r²SCAN+rVV10 (solid SiO2), 473 K in optB88-vdW (solid C) and 723 K in RPBE (solid SiO2), and only the favouring of that solid keeps this from counting. How much of it would form wasn't calculated. MoO2Cl or SiO leaves as fast as its vapour pressure in the model allows at 475 and 550 to 600 °C in rev-vdW-DF2; 550 to 650 °C in optB88-vdW; 425 to 475 °C in RPBE. That rate is an upper bound, and the pressure can be several powers of ten off, so any etching, onset or end of growth there is unsure. At 625 °C in optB88-vdW the cycles don't settle, but swing, and their mean is given. Such swings need the model's uniform layer, and may not be real.", "optB88-vdW": 898.0}, {"member": "tetragonal MoSi₂(112)", "note": "None up to 923 K in r²SCAN+rVV10, optB88-vdW and RPBE. With shared crowding, none. The cycles already deposit from 848 K in rev-vdW-DF2 (solid SiO2) and 873 K in optB88-vdW (solid SiO2), and only the favouring of that solid keeps this from counting. How much of it would form wasn't calculated. SiO leaves as fast as its vapour pressure in the model allows at 550 to 650 °C in rev-vdW-DF2; 550 to 650 °C in optB88-vdW; 425 to 475 °C in RPBE. That rate is an upper bound, and the pressure can be several powers of ten off, so any etching, onset or end of growth there is unsure. At 325 °C in rev-vdW-DF2 the cycles don't settle, but swing, and their mean is given. Such swings need the model's uniform layer, and may not be real. Near or below the simulated amounts of O*, DFT's layers rebuild the face or react, so their saturation is unsure, and a real face may go on reacting.", "rev-vdW-DF2": 923.0}]}, {"quantity": "the width of the film's window of self-limited growth up to 400 °C, in K (25 for each temperature in it)", "methods_and_checks": ["Our own mean-field simulations of thermal ALD on one face of the film, every 25 °C from 50 to 650 °C, with rate constants from plane-wave DFT: rev-vdW-DF2's structures and vibrations, and each functional's single points. Doses are 10 Pa of the precursor for 2 s and 100 Pa of each co-reactant for 10 s. optB88-vdW is close kin to rev-vdW-DF2, and RPBE has no dispersion, which can give a molecule a false barrier to landing. The model has only the film's own surface and buries free carbon only where a quantity says so, so it can miss the decomposition that ends a real window. It assumes that by-products never return, so that an uphill cycle can run, that a dose of Si or B limits itself, and that just one layer of a compound film can react in a cycle, and mixes freely. It also assumes that H and a co-reactant's own species don't crowd the precursor's, though in DFT's layers they do. Many windows rest on that, so a note gives rev-vdW-DF2's value with shared crowding where it differs. Each cycle has its own list of steps, whose choice can change a carbon-bearing precursor's growth hundreds of times, and decide whether there is any. A full layer can jam, since a step's products need their whole size in it, which can give a false lack of growth. Growth can be very sensitive to those sizes: making one residue 7% smaller cut one cycle's a hundredfold, and giving fragments that differ only in H their own sizes, in place of one, moved some onsets by over 200 K, in several functionals alike. Growth counts as the film's where it's near its composition, the precursor doesn't go on depositing with its residues, and no one foreign solid stays favoured, with over one atom a nm² of its foreign elements on the face, through all the doses (in unlimited growth, the precursor's) of the last cycle, or of most of the last ones where they swing. One usually is after some dose, so a real film may be impure. Growth doesn't count as self-limited where a longer dose of the precursor, or of a co-reactant with Al or Zn, was found to raise the deposit steeply, to several layers. All four functionals put every checked deposition from a halide, a carbonyl or RuO4 too far uphill, by about half of its enthalpy's mean size, so a lack of growth, or etching, may be false even where they agree. This model missed our pass mark against published processes (70% of each outcome right, and temperatures within 50 K, better than guessing their median and 75% in order). So did an earlier version, whose cases guided its changes. It ran at its own doses, on flat faces, and is fitted to no case, but wasn't built blind to any. Growth counted, self-limited or not, at any temperature that the paper tried, unless one foreign solid stayed favoured. The figures are rev-vdW-DF2's. Its new cases are too few for a pass. Of 6 processes that grew the metal, it grew it in 3, but all of those are just old cases with one more dose. In 6 that grew an oxide or a nitride, it grew no metal, but nothing else either. For 7 precursors, its temperatures of decomposition were a mean 219 K from the published ones (42% of the absolute temperature; +162 K with its sign), or 120 K (23%; +40 K) if their carbon can become graphite, against 85 K for guessing their median. Many of the published ones are only upper bounds, and one is disputed. On the old cases, which are no test of the changes, it grew the metal in 19 of the 24 that did (RPBE in 4, and rev-vdW-DF2 in 2 if every adsorbate crowds every other), and wrongly in 3 of the 11 that didn't. It was off by 78 K (16%; +58 K) in 18 lowest reported temperatures of growth, against 47 K for guessing, and by 267 K (50%; +255 K) in 8 of decomposition, or 126 K (24%; +37 K) with graphite, against 86 K. Temperatures outside 50 to 650 °C count as those ends, and without graphite 9 of the 15 precursors didn't decompose below 650 °C. Most of the processes that grew the metal burn the ligands of Ru, Rh or Ir, and none confirms the model's growth from a chloride, or of a silicide or an aluminide. The model also missed our pass mark on published processes for Co, Cu, Ni, Pt, W and four nitrides, with no silicide or aluminide among them. They were listed beforehand, but the model was then changed after runs on closely related cycles, and a few weren't calculated. In rev-vdW-DF2 it grew the metal in 13 of 15 that did (7 if every adsorbate crowds every other, and 4 in RPBE), though two of those were only a Cu precursor's own decomposition. The count stayed at 13 until more of nitrogen's steps were added, which made it 14, but that came after these results had been seen, so the gain is no test. It grew the metal in just 2 of 12 more that had been set aside as poorer tests. It grew a conducting nitride in 2 of 10 that did, and only from 450 °C. Of 28 that gave an oxide, another nitride or nothing, it wrongly grew the conductor in 11 (4 with that crowding), and nothing in 14. With O₂ or O₃ as the only co-reactant, all 12 processes of Co, Cu, Ni and W really gave oxides, but it gave the metal in 7. It was off by a mean 122 K (23% of the absolute temperature; +89 K with its sign) in 11 lowest reported temperatures of growth, most of all on the nitrides, against 79 K for guessing their median. In 11 temperatures of decomposition, many only bounds and none on Cu or Ni, it was off by 264 K (51%; +264 K), or 135 K (26%; +84 K) with graphite, against 66 K. Those figures count as 650 °C the 2 that didn't grow below that, and the 7 that didn't decompose (1 with graphite)."], "members": [{"member": "Mo₃Si(110)", "note": "SiO leaves as fast as its vapour pressure in the model allows at 550 to 650 °C in rev-vdW-DF2; 550 to 650 °C in optB88-vdW; 425 to 550 °C in RPBE. That rate is an upper bound, and the pressure can be several powers of ten off, so any etching, onset or end of growth there is unsure. Near or below the simulated amounts of O*, DFT's layers rebuild the face or react, so their saturation is unsure, and a real face may go on reacting.", "rev-vdW-DF2": 0.0, "r²SCAN+rVV10": 0.0, "optB88-vdW": 0.0, "RPBE": 0.0}, {"member": "Mo₅Si₃(110)", "note": "MoOCl2 or SiO leaves as fast as its vapour pressure in the model allows at 550 to 650 °C in rev-vdW-DF2; 350 °C in r²SCAN+rVV10; 550 to 650 °C in optB88-vdW; 425 to 550 °C in RPBE. That rate is an upper bound, and the pressure can be several powers of ten off, so any etching, onset or end of growth there is unsure. Near or below the simulated amounts of O*, DFT's layers rebuild the face or react, so their saturation is unsure, and a real face may go on reacting.", "rev-vdW-DF2": 0.0, "r²SCAN+rVV10": 0.0, "optB88-vdW": 0.0, "RPBE": 0.0}, {"member": "hexagonal MoSi₂(10-11)", "note": "SiO leaves as fast as its vapour pressure in the model allows at 550 to 650 °C in rev-vdW-DF2; 550 to 650 °C in optB88-vdW. That rate is an upper bound, and the pressure can be several powers of ten off, so any etching, onset or end of growth there is unsure. Near or below the simulated amounts of O*, DFT's layers rebuild the face or react, so their saturation is unsure, and a real face may go on reacting.", "rev-vdW-DF2": 0.0, "r²SCAN+rVV10": 0.0, "optB88-vdW": 0.0, "RPBE": 0.0}, {"member": "tetragonal MoSi₂(110)", "note": "With shared crowding, 125 K. MoO2Cl or SiO leaves as fast as its vapour pressure in the model allows at 475 and 550 to 600 °C in rev-vdW-DF2; 550 to 650 °C in optB88-vdW; 425 to 475 °C in RPBE. That rate is an upper bound, and the pressure can be several powers of ten off, so any etching, onset or end of growth there is unsure. At 625 °C in optB88-vdW the cycles don't settle, but swing, and their mean is given. Such swings need the model's uniform layer, and may not be real.", "rev-vdW-DF2": 0.0, "r²SCAN+rVV10": 0.0, "optB88-vdW": 0.0, "RPBE": 0.0}, {"member": "tetragonal MoSi₂(112)", "note": "SiO leaves as fast as its vapour pressure in the model allows at 550 to 650 °C in rev-vdW-DF2; 550 to 650 °C in optB88-vdW; 425 to 475 °C in RPBE. That rate is an upper bound, and the pressure can be several powers of ten off, so any etching, onset or end of growth there is unsure. At 325 °C in rev-vdW-DF2 the cycles don't settle, but swing, and their mean is given. Such swings need the model's uniform layer, and may not be real. Near or below the simulated amounts of O*, DFT's layers rebuild the face or react, so their saturation is unsure, and a real face may go on reacting.", "rev-vdW-DF2": 0.0, "r²SCAN+rVV10": 0.0, "optB88-vdW": 0.0, "RPBE": 0.0}], "agreement": {"margin": 25.0, "all methods but RPBE": {"on_each_member's_sign": {"agree": 0, "disagree": 0, "too_close_to_tell": 5}, "on_each_pair's_order": {"agree": 0, "disagree": 0, "too_close_to_tell": 10}}, "all methods": {"on_each_member's_sign": {"agree": 0, "disagree": 0, "too_close_to_tell": 5}, "on_each_pair's_order": {"agree": 0, "disagree": 0, "too_close_to_tell": 10}}, "r²SCAN+rVV10 against rev-vdW-DF2": {"on_each_member's_sign": {"agree": 0, "disagree": 0, "too_close_to_tell": 5}, "on_each_pair's_order": {"agree": 0, "disagree": 0, "too_close_to_tell": 10}, "mean_difference": 0.0, "mean_absolute_difference_as_percent_of_the_mean_size": null, "mean_absolute_difference_in_changes_between_members_as_percent_of_their_mean_size": null}, "optB88-vdW against rev-vdW-DF2": {"on_each_member's_sign": {"agree": 0, "disagree": 0, "too_close_to_tell": 5}, "on_each_pair's_order": {"agree": 0, "disagree": 0, "too_close_to_tell": 10}, "mean_difference": 0.0, "mean_absolute_difference_as_percent_of_the_mean_size": null, "mean_absolute_difference_in_changes_between_members_as_percent_of_their_mean_size": null}, "RPBE against rev-vdW-DF2": {"on_each_member's_sign": {"agree": 0, "disagree": 0, "too_close_to_tell": 5}, "on_each_pair's_order": {"agree": 0, "disagree": 0, "too_close_to_tell": 10}, "mean_difference": 0.0, "mean_absolute_difference_as_percent_of_the_mean_size": null, "mean_absolute_difference_in_changes_between_members_as_percent_of_their_mean_size": null}}}]}